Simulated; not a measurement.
{"reaction": "Cu(Me-amd) + OH → Cu(CH3NC(CH2)NCH3) + H2O", "what": "Abstraction in the gas: OH takes H from C.", "abbreviations": {"Me-amd": "N,N'-dimethylacetamidinate, C4H9N2"}, "about": "One reaction of two uncharged molecules in the gas. The first is a precursor for atomic layer or chemical vapour deposition, a fragment of one or the product of its earlier exchanges, and the other a co-reactant, etchant, by-product or radical that it may meet. Such reactions run where doses overlap, and are only analogues of those on a surface. The reaction was listed by rule, so the same pair may react faster in another way, and its molecules may never have been made. Each is taken as a monomer, though some, such as BH3 and many of Al's, dimerise. Formulas show which atoms are joined, and no multiple bonds.", "method": {"program": "PySCF 2.15.1, in Gaussian basis sets with density fitting. Elements beyond Kr have scalar-relativistic core potentials, and lighter ones no relativity.", "search": "The learned potential OrbMol-v2 searched each molecule's shapes, conformers and spins. It sought the path from random guesses with the bonds half made, and by drawing the free molecules together, and followed each saddle down on both sides. Isomers of one complex are taken to interconvert freely.", "structures": "The lowest few forms of each molecule and the lowest path's saddles were relaxed in ωB97X-D3(BJ), in def2-TZVP with def2-SVP on C and H. So were that path's intermediates, and the reactants' complex and the deepest one where the potential binds them by over 34 kJ/mol, in one whole spin. That functional also gave the harmonic vibrations (by finite differences), the dipoles, the Mayer bond orders and the Hirshfeld charges, whose free atoms are spherical, spin-restricted Hartree–Fock ones.", "energies": "Single points on those structures in def2-TZVPD, with no counterpoise correction. ωB97M-V is the main method, and each molecule has the spin that is lowest in it. Open shells are unrestricted, and so is a singlet saddle, pair's complex or molecule with a partly filled d shell, where ωB97X-D3(BJ) finds that lower. Those states were tested for stability only in that functional, from which the others start. The d⁰ molecules of Cr, Ru and Os were tested too, unless a doubt says otherwise, but are taken as open shells only where all four functionals prefer that by 8 kJ/mol or more, since exact exchange favours it. Other singlet molecules are restricted and untested. r²SCAN has no exact exchange, and usually puts barriers too low. Spin–orbit coupling is left out, but for the levels of free O, OH and halogen atoms, which are from separate first-order PBE0 runs in our DFT code.", "CCSD(T)": "On restricted Hartree–Fock orbitals with a frozen core, in def2-TZVPP, plus MP2's change on going to def2-QZVPP. It isn't extrapolated to a complete basis. Transition metals' outer s and p shells, and the d shells of Ga to Br and In to I, are correlated in these valence bases with no counterpoise correction, which overbinds their saddles and complexes (by up to 26 kJ/mol, or 39%, in a few tests in MP2).", "thermal_terms": "Ideal gases at 1 bar, of rigid rotors with unscaled harmonic vibrations, each in one conformer. The entropy of modes under about 100 cm⁻¹ is damped by Grimme's formula. All the methods share these terms.", "rates": "Transition-state theory from the free reactants over each saddle, with Eckart's tunnelling. That is in series with their meeting, as hard spheres 5 Å across, and with the products' parting, by detailed balance with such a meeting (or for a single product, with its falling apart at kT/h). They're forward rates, in the limit of high pressure, with any complex in a steady state. An error of 10 kJ/mol changes one eightfold at 300 °C. The shared entropies' error can be tenfold too, and isn't in the spread.", "starts": "The second search also started from like pairs' saddles."}, "known_errors": ["Against measurements on small molecules, ωB97M-V missed three of our five marks. Its reaction enthalpies are off by 7 kJ/mol on average (8%) in 27 cases with no transition metal, which passed, and by 20 (24%) in 14 with one, which missed. Its 16 rates of abstraction are off threefold on average, which passed. Its 12 other rates are off twentyfold, and their changes between like cases by 106%, which missed. The worst are its only two of transition metals: Ti(NMe2)4 with NH3 is ten million times too slow, for no known reason, and Fe(CO)4 with H2, which changes spin, 20,000 times too fast. Its 20 activation energies are off by 7 kJ/mol (42%), which missed. In that order CCSD(T), which lacks that Ti case, is off by 6%, 16%, elevenfold, eightfold and 21%. Four more cases have no calculated rate. Nearly all the rates are of silanes and germanes, and none is of Mo, W, Ru, Rh or Ir, nor of an exchange between centres, a silylation, an addition to an oxo or a transfer of O.", "In 47 random cases with a rate, most of them small, a separate search from other random starts gave one over ten times higher in 1 (2%), by 300,000 times, and over ten times lower in 2.", "DFT refines only the potential's lowest saddle for a stage, unless that fails. "], "molecules": {"Cu(Me-amd)": {"spin": "singlet", "reacting_bonds": ["C–H 1.10 Å, order 0.94"], "charges_e": ["Cu +0.38", "C -0.11"], "dipole_D": 0.59, "symmetry_number": 1}, "OH": {"spin": "doublet", "dipole_D": 1.75, "symmetry_number": 1}, "Cu(CH3NC(CH2)NCH3)": {"spin": "doublet", "charges_e": ["Cu +0.38"], "dipole_D": 0.67, "symmetry_number": 2}, "H2O": {"spin": "singlet", "reacting_bonds": ["O–H 0.96 Å, order 1.00"], "dipole_D": 2.05, "symmetry_number": 2}}, "reaction_enthalpy_at_298_K_kJ_mol": {"ωB97M-V": -85.0, "PW6B95-D3(BJ)": -88.1, "PBE0-D3(BJ)": -89.4, "r²SCAN-D4": -100.3, "CCSD(T)": -91.7, "range": "15.3 kJ/mol, 17% of their mean size", "signs": "agree"}, "of_which_zero_point_kJ_mol": -2.6, "reaction_entropy_at_298_K_J_mol_K": -0.1, "ωB97M-V_reaction_free_energy_at_1_bar_kJ_mol": {"100 °C": -85.2, "200 °C": -85.6, "300 °C": -86.2, "400 °C": -86.8}, "paths": [{"whole_spin": "doublet", "tries": 226, "path": "The lowest that one search found. A lower one may exist.", "another_search": "Those tries were in two searches, and the other's path is 0.2 powers of ten slower at 300 °C in ωB97M-V.", "stages": [{"saddle_between": "the reactants' complex and the products' complex, by descents on the potential, whose saddle is like this one", "imaginary_mode_cm-1": "722i", "enthalpy_over_the_free_reactants_at_298_K_kJ_mol": {"ωB97M-V": -82.2, "PW6B95-D3(BJ)": -86.1, "PBE0-D3(BJ)": -98.2, "r²SCAN-D4": -123.0, "range": "40.8 kJ/mol, 42% of their mean size", "signs": "agree"}, "of_which_zero_point_kJ_mol": -3.1, "entropy_at_298_K_J_mol_K": -149.2, "parting": ["C–H 1.57 Å, order 0.41"], "forming": ["O–H 1.14 Å, order 0.58"], "other_bonds_between_the_two": ["Cu–O 1.97 Å, order 0.47"], "charge_on_the_first_reactants_atoms_e": 0.19, "spin_on_them": 0.98, "structure_Å": "Cu 0.00 0.00 0.00; C -0.73 2.43 1.72; H -1.09 1.74 2.48; H -1.40 3.30 1.68; H 0.27 2.80 2.03; N -0.67 1.74 0.43; C -0.51 2.45 -0.67; C -0.52 1.84 -1.99; H -0.41 2.55 -2.82; H -1.43 1.22 -2.13; H 0.47 0.62 -1.99; N -0.39 3.82 -0.58; C 0.78 4.42 -1.18; H 1.60 4.38 -0.43; H 1.13 3.88 -2.07; H 0.59 5.47 -1.41; O 0.96 -0.37 -1.68; H 0.60 -1.04 -2.27"}], "lowest_complexes_found": [{"what": "the reactants' complex", "enthalpy_over_the_free_reactants_at_298_K_kJ_mol": {"ωB97M-V": -279.5, "PW6B95-D3(BJ)": -284.6, "PBE0-D3(BJ)": -290.8, "r²SCAN-D4": -324.6, "range": "45.1 kJ/mol, 15% of their mean size", "signs": "agree"}, "entropy_at_298_K_J_mol_K": -134.2, "parting": ["C–H 1.10 Å, order 0.94"], "forming": ["O–H 5.95 Å, order 0.00"], "other_bonds_between_the_two": ["Cu–O 1.78 Å, order 1.06"], "charge_on_the_first_reactants_atoms_e": 0.37, "spin_on_them": 0.84}]}], "rates": {"°C": [100, 200, 300, 400], "log10_rate_constant_cm3_per_molecule_and_s": {"ωB97M-V": [-9.2, -9.2, -9.2, -9.1], "PW6B95-D3(BJ)": [-9.2, -9.2, -9.2, -9.1], "PBE0-D3(BJ)": [-9.2, -9.2, -9.2, -9.1], "r²SCAN-D4": [-9.2, -9.2, -9.2, -9.1], "range": [0.0, 0.0, 0.0, 0.0]}, "ωB97M-V_log10_chance_per_collision": [0.0, 0.0, 0.0, 0.0], "ωB97M-V_limited_at_300_°C_by": "the reactants' meeting, so this is only a ceiling, and the need to line up can make the real rate far lower", "ωB97M-V_tunnelling_factor_at_the_highest_saddle": [1.0, 1.0, 1.0, 1.0]}, "doubts": ["Some of these results are doubtful; see the notes after them."], "notes_on_the_results": {"doubts": ["Its highest saddle lies below the free reactants in electronic energy, where transition-state theory overstates the rate. No barrier was sought on the way into the complex before it.", "At 100 °C and 1 bar a complex's free energy in ωB97M-V is 143 kJ/mol under both the free reactants' and the products'. So once collisions have cooled it the pair can be held there, and the products may come far more slowly than this rate, which counts only free reactants."]}, "run_times": ["search over shapes, conformers and spins, with the learned potential OrbMol-v2, 4 runs (2 to 16 atoms): 9 to 63 s each on 4 vCPUs (AMD EPYC, Intel Xeon).", "ωB97X-D3(BJ) relaxations and vibrations, and single points in four functionals, in PySCF, 2 runs (15 to 16 atoms): 1,085 to 1,630 s each on 8 vCPUs (AMD EPYC).", "ωB97X-D3(BJ) relaxations and vibrations, and single points in four functionals, in PySCF, 2 runs (2 to 3 atoms): 7 to 18 s each on 4 vCPUs (AMD EPYC).", "search for a reaction's path, with the learned potential OrbMol-v2, 2 runs (18 atoms): 439 to 727 s each on 16 vCPUs (AMD EPYC, Intel Xeon).", "ωB97X-D3(BJ) saddle search and vibrations, and single points in four functionals, in PySCF, 2 runs (18 atoms): 2,006 to 2,253 s each on 8 vCPUs (AMD EPYC).", "ωB97X-D3(BJ) relaxation of a complex, its vibrations, and single points in four functionals, in PySCF, 2 runs (18 atoms): 2,001 to 2,948 s each on 8 vCPUs (AMD EPYC).", "CCSD(T) in a triple-zeta basis, and MP2 in that and a quadruple-zeta one, in PySCF, 2 runs (15 to 16 atoms): 3,527 to 16,091 s each on 32 vCPUs (AMD EPYC, Intel Xeon).", "CCSD(T) in a triple-zeta basis, and MP2 in that and a quadruple-zeta one, in PySCF, 2 runs (2 to 3 atoms): 5 s each on 4 vCPUs (AMD EPYC)."]}